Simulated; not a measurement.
{"reaction": "RhF6 + CH3CH(CH3)OH → Rh(CH3CH(CH3)O)F5 + HF", "what": "Protolysis in the gas: the CH3CH(CH3)O of CH3CH(CH3)OH takes the place of F on Rh, and that leaves with its H.", "abbreviations": {"CH3CH(CH3)O": "isopropoxide"}, "about": "One reaction of two uncharged molecules in the gas. The first is a precursor for atomic layer or chemical vapour deposition, a fragment of one or the product of its earlier exchanges, and the other a co-reactant, etchant, by-product or radical that it may meet. Such reactions run where doses overlap, and are only analogues of those on a surface. The reaction was listed by rule, so the same pair may react faster in another way, and its molecules may never have been made. Each is taken as a monomer, though some, such as BH3 and many of Al's, dimerise. Formulas show which atoms are joined, and no multiple bonds.", "method": {"program": "PySCF 2.15.1, in Gaussian basis sets with density fitting. Elements beyond Kr have scalar-relativistic core potentials, and lighter ones no relativity.", "search": "The learned potential OrbMol-v2 searched each molecule's shapes, conformers and spins. It sought the path from random guesses with the bonds half made, and by drawing the free molecules together, and followed each saddle down on both sides. Isomers of one complex are taken to interconvert freely.", "structures": "The lowest few forms of each molecule and the lowest path's saddles were relaxed in ωB97X-D3(BJ), in def2-TZVP with def2-SVP on C and H. So were that path's intermediates, and the reactants' complex and the deepest one where the potential binds them by over 34 kJ/mol, in one whole spin. That functional also gave the harmonic vibrations (by finite differences), the dipoles, the Mayer bond orders and the Hirshfeld charges, whose free atoms are spherical, spin-restricted Hartree–Fock ones.", "energies": "Single points on those structures in def2-TZVPD, with no counterpoise correction. ωB97M-V is the main method, and each molecule has the spin that is lowest in it. Open shells are unrestricted, and so is a singlet saddle, pair's complex or molecule with a partly filled d shell, where ωB97X-D3(BJ) finds that lower. Those states were tested for stability only in that functional, from which the others start. The d⁰ molecules of Cr, Ru and Os were tested too, unless a doubt says otherwise, but are taken as open shells only where all four functionals prefer that by 8 kJ/mol or more, since exact exchange favours it. Other singlet molecules are restricted and untested. r²SCAN has no exact exchange, and usually puts barriers too low. Spin–orbit coupling is left out, but for the levels of free O, OH and halogen atoms, which are from separate first-order PBE0 runs in our DFT code.", "thermal_terms": "Ideal gases at 1 bar, of rigid rotors with unscaled harmonic vibrations, each in one conformer. The entropy of modes under about 100 cm⁻¹ is damped by Grimme's formula. All the methods share these terms.", "rates": "Transition-state theory from the free reactants over each saddle, with Eckart's tunnelling. That is in series with their meeting, as hard spheres 5 Å across, and with the products' parting, by detailed balance with such a meeting (or for a single product, with its falling apart at kT/h). They're forward rates, in the limit of high pressure, with any complex in a steady state. An error of 10 kJ/mol changes one eightfold at 300 °C. The shared entropies' error can be tenfold too, and isn't in the spread."}, "known_errors": ["Against measurements on small molecules, ωB97M-V missed three of our five marks. Its reaction enthalpies are off by 7 kJ/mol on average (8%) in 27 cases with no transition metal, which passed, and by 20 (24%) in 14 with one, which missed. Its 16 rates of abstraction are off threefold on average, which passed. Its 12 other rates are off twentyfold, and their changes between like cases by 106%, which missed. The worst are its only two of transition metals: Ti(NMe2)4 with NH3 is ten million times too slow, for no known reason, and Fe(CO)4 with H2, which changes spin, 20,000 times too fast. Its 20 activation energies are off by 7 kJ/mol (42%), which missed. In that order CCSD(T), which lacks that Ti case, is off by 6%, 16%, elevenfold, eightfold and 21%. Four more cases have no calculated rate. Nearly all the rates are of silanes and germanes, and none is of Mo, W, Ru, Rh or Ir, nor of an exchange between centres, a silylation, an addition to an oxo or a transfer of O.", "In 47 random cases with a rate, most of them small, a separate search from other random starts gave one over ten times higher in 1 (2%), by 300,000 times, and over ten times lower in 2.", "DFT refines only the potential's lowest saddle for a stage, unless that fails. "], "molecules": {"RhF6": {"spin": "quartet", "reacting_bonds": ["Rh–F 1.81 Å, order 0.90"], "charges_e": ["Rh +1.05"], "dipole_D": 0.0, "symmetry_number": 24}, "CH3CH(CH3)OH": {"spin": "singlet", "reacting_bonds": ["H–O 0.96 Å, order 0.98"], "dipole_D": 1.7, "symmetry_number": 1}, "Rh(CH3CH(CH3)O)F5": {"spin": "doublet", "other_spins_over_it_kJ_mol": {"quartet": {"ωB97M-V": 2.2, "PW6B95-D3(BJ)": -0.2, "PBE0-D3(BJ)": -2.5, "r²SCAN-D4": -18.3}}, "reacting_bonds": ["Rh–O 2.04 Å, order 0.51"], "charges_e": ["Rh +0.88"], "dipole_D": 7.64, "symmetry_number": 1}, "HF": {"spin": "singlet", "reacting_bonds": ["H–F 0.93 Å, order 0.97"], "dipole_D": 1.9, "symmetry_number": 1}}, "reaction_enthalpy_at_298_K_kJ_mol": {"ωB97M-V": -150.1, "PW6B95-D3(BJ)": -136.0, "PBE0-D3(BJ)": -118.5, "r²SCAN-D4": -67.1, "range": "83.0 kJ/mol, 70% of their mean size", "signs": "agree"}, "of_which_zero_point_kJ_mol": -11.7, "reaction_entropy_at_298_K_J_mol_K": -7.4, "ωB97M-V_reaction_free_energy_at_1_bar_kJ_mol": {"100 °C": -146.8, "200 °C": -145.5, "300 °C": -144.4, "400 °C": -143.4}, "paths": [{"whole_spin": "doublet", "tries": 208, "path": "The lowest that one search found. A lower one may exist.", "another_search": "Those tries were in two searches, of which the other gave a path that DFT didn't confirm whole.", "stages": [{"saddle_between": "the reactants' complex and the products' complex, by descents in DFT", "imaginary_mode_cm-1": "162i", "enthalpy_over_the_free_reactants_at_298_K_kJ_mol": {"ωB97M-V": -1.0, "PW6B95-D3(BJ)": 19.0, "PBE0-D3(BJ)": 49.8, "r²SCAN-D4": 95.7, "range": "96.7 kJ/mol, 234% of their mean size", "signs": "too near zero to tell"}, "of_which_zero_point_kJ_mol": -9.1, "entropy_at_298_K_J_mol_K": -139.1, "parting": ["Rh–F 2.20 Å, order 0.28", "H–O 2.09 Å, order 0.00"], "forming": ["Rh–O 2.35 Å, order 0.33", "H–F 0.94 Å, order 0.91"], "charge_on_the_first_reactants_atoms_e": -0.45, "spin_on_them": -0.05, "structure_Å": "Rh 0.00 0.00 0.00; F 0.05 0.19 -1.85; F 0.25 0.59 1.75; F 0.01 1.84 -0.24; F -1.83 0.10 0.21; F -0.37 -1.73 -0.62; F 2.20 -0.09 -0.16; C 0.90 -3.44 3.03; H 1.24 -2.85 3.89; H 0.29 -4.27 3.40; H 1.78 -3.86 2.52; C 0.08 -2.58 2.08; H -0.29 -3.17 1.21; C -1.17 -1.94 2.72; H -1.77 -1.40 1.97; H -0.86 -1.24 3.51; H -1.77 -2.74 3.16; O 0.87 -1.63 1.45; H 2.47 -0.59 0.59"}]}, {"whole_spin": "quartet", "tries": 240, "path": "The lowest found. A lower one may exist.", "stages": [{"imaginary_mode_cm-1": "89i", "enthalpy_over_the_free_reactants_at_298_K_kJ_mol": {"ωB97M-V": -64.7, "PW6B95-D3(BJ)": -49.5, "PBE0-D3(BJ)": -29.1, "r²SCAN-D4": 15.7, "range": "80.4 kJ/mol, 202% of their mean size", "signs": "differ"}, "of_which_zero_point_kJ_mol": -6.6, "entropy_at_298_K_J_mol_K": -134.9, "parting": ["Rh–F 2.34 Å, order 0.30", "H–O 3.46 Å, order 0.00"], "forming": ["Rh–O 2.93 Å, order 0.11", "H–F 0.95 Å, order 0.87"], "charge_on_the_first_reactants_atoms_e": -0.24, "spin_on_them": 2.0, "structure_Å": "Rh 0.00 0.00 0.00; F -1.64 0.53 1.59; F 1.05 0.18 -1.45; F -1.02 1.52 -0.50; F 0.99 1.07 1.06; F 1.06 -1.44 0.45; F -1.21 -1.05 -0.83; C -0.82 -4.31 2.35; H -1.25 -4.24 3.36; H -1.10 -5.27 1.91; H 0.28 -4.28 2.44; C -1.30 -3.16 1.48; H -0.90 -3.25 0.45; C -2.84 -3.10 1.37; H -3.16 -2.27 0.73; H -3.29 -2.98 2.37; H -3.20 -4.05 0.94; O -0.94 -1.93 2.00; H -1.84 1.26 1.02"}], "lowest_complexes_found": [{"what": "the reactants' complex", "enthalpy_over_the_free_reactants_at_298_K_kJ_mol": {"ωB97M-V": -163.8, "PW6B95-D3(BJ)": -143.1, "PBE0-D3(BJ)": -132.3, "r²SCAN-D4": -80.4, "range": "83.4 kJ/mol, 64% of their mean size", "signs": "agree"}, "entropy_at_298_K_J_mol_K": -135.8, "parting": ["Rh–F 2.02 Å, order 0.41", "H–O 1.22 Å, order 0.50"], "forming": ["Rh–O 3.70 Å, order 0.00", "H–F 1.13 Å, order 0.52"], "charge_on_the_first_reactants_atoms_e": -0.48, "spin_on_them": 2.0}]}], "rates": {"whole_spin": "quartet", "°C": [100, 200, 300, 400], "log10_rate_constant_cm3_per_molecule_and_s": {"ωB97M-V": [-9.5, -9.4, -9.4, -9.4], "PW6B95-D3(BJ)": [-9.5, -9.5, -9.5, -9.8], "PBE0-D3(BJ)": [-9.8, -10.4, -10.9, -11.2], "r²SCAN-D4": [-15.8, -15.3, -14.9, -14.6], "range": [6.3, 5.9, 5.5, 5.2]}, "ωB97M-V_log10_chance_per_collision": [0.0, 0.0, 0.0, 0.0], "ωB97M-V_limited_at_300_°C_by": "the reactants' meeting, so this is only a ceiling, and the need to line up can make the real rate far lower", "ωB97M-V_tunnelling_factor_at_the_highest_saddle": [1.0, 1.0, 1.0, 1.0]}, "doubts": ["Some of these results are doubtful; see the notes after them."], "notes_on_the_results": {"doubts": ["Rh(CH3CH(CH3)O)F5 mixes spins (⟨S²⟩ is 1.74 in ωB97M-V, for 0.75), so one determinant describes it poorly, and nothing was projected out.", "Rh(CH3CH(CH3)O)F5 is lower as a quartet in PBE0-D3(BJ) (3 kJ/mol) and r²SCAN-D4 (18 kJ/mol), but every method's values are for the doublet.", "In ωB97X-D3(BJ) Rh(CH3CH(CH3)O)F5 has a doublet form at least 355 kJ/mol lower, in which one C–H bond has parted and a new H–F bond has formed, so it may not last.", "The doublet saddle mixes spins (⟨S²⟩ is 0.97 in ωB97M-V, for 0.75), so one determinant describes it poorly, and nothing was projected out.", "On the potential the doublet saddle's descent towards the products stops in a strained form, about 58 kJ/mol over them. The way between the two wasn't sought, so the barrier may be higher.", "The rate is the quartet path's, which the products in their lowest spins can reach only by a change of spin. That crossing wasn't calculated, and can make it far slower, unless they can first form in that spin at little cost.", "Its highest saddle lies below the free reactants in electronic energy, where transition-state theory overstates the rate. No barrier was sought on the way into the complex before it."]}, "run_times": ["search over shapes, conformers and spins, with the learned potential OrbMol-v2, 4 runs (2 to 17 atoms): 12 to 208 s each on 4 vCPUs (AMD EPYC, Intel Xeon).", "ωB97X-D3(BJ) relaxations and vibrations, and single points in four functionals, in PySCF, 2 runs (7 to 17 atoms): 8,030 to 8,066 s each on 16 vCPUs (AMD EPYC).", "ωB97X-D3(BJ) relaxations and vibrations, and single points in four functionals, in PySCF, 2 runs (2 to 12 atoms): 10 to 201 s each on 4 vCPUs (AMD EPYC).", "search for a reaction's path, with the learned potential OrbMol-v2, 4 runs (19 atoms): 789 to 974 s each on 16 vCPUs (AMD EPYC).", "ωB97X-D3(BJ) saddle search and vibrations, and single points in four functionals, in PySCF, 4 runs (19 atoms): 3,109 to 42,447 s each on 16 vCPUs (AMD EPYC).", "ωB97X-D3(BJ) relaxation of a complex, its vibrations, and single points in four functionals, in PySCF (19 atoms): 3,700 s on 16 vCPUs (AMD EPYC)."]}